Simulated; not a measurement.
{"material": "Pnma CaZrO₃(001) on Fd-3m CoCr₂O₄(110)", "family": "junctions of semiconductors and insulators", "design": {"substrate": "CoCr2O4", "film": "CaZrO3", "fit": 1}, "method": "One abrupt interface between two stoichiometric slabs in vacuum, at 0 K, with the film strained to the substrate. Indices are on the axes of each space group's standard setting. Each crystal was relaxed beforehand in r²SCAN+rVV10 in VASP. The learned potential PET-MAD ranked its faces and endings, and with D3 chose the arrangement, and but for magnetic metals and some other magnets set the film's thinning and inner displacements and each slab's far face, which DFT holds as they are. r²SCAN+rVV10 in our DFT code (PAW, 480 eV, dipole correction) relaxed up to 6 Å on each side of the interface, and the same atoms of each slab alone, for up to three pairs of endings. The values are those of the pair with the highest work of separation less the cost of its two cuts, which is the potential's less what the bare slabs gain in DFT. Band edges are those of the unstrained bulk crystals in HSE06, plus any spin–orbit shift from r²SCAN in VASP, lined up by the atoms' potentials in each slab's middle, and followed to the interface along any field there.", "check_against_measurements": {"summary": "The valence offsets were compared with published measurements on 103 pairs, whatever face was measured, and the conduction offsets on 40, many of them derived from measured gaps. They were 0.91 and 0.93 eV off (root mean square). Half of the valence offsets were within 0.38 eV, but 19 missed by over 1 eV, and the worst by 3.9 eV. Sorted afterwards, those with a face that is said to be made neutral by a partly filled plane, or with a warning of a field, did no better than predicting no change, and those with a gap of over 6 eV were about 1.2 eV off. The work and the dipole are unchecked. About a fifth of the library was added after this comparison: most of its magnets, ordered alloys and semimetals, every crystal of over 24 atoms, and those with Pr, Nd or a noble gas.", "properties": {"valence offset": {"bar": "missed, with a mean error in a change of 0.92 eV, against a bar of 0.35 and 1.76 for predicting no change", "least_change_taken_as_resolved": "0.95 eV"}, "conduction offset": {"bar": "missed, with a mean error in a change of 0.70 eV, against a bar of 0.35 and 1.42 for predicting no change", "least_change_taken_as_resolved": "0.95 eV"}}}, "known_limit": "Our DFT code often warns that a k-mesh, which is shifted off Γ, lacks the crystal's symmetry. For 107 bulk crystals with that warning, the HSE06 gaps were within 0.1 eV of VASP's. Its effect on the slabs is untested.", "warnings": ["HSE06 can miss a magnet's gap by over 1 eV. It makes those of iron(III)'s and chromium(III)'s oxides too wide, and those of manganese(II)'s compounds too narrow.", "Nothing tests how far the two crystals would react in time, or whether this interface could be grown. Other faces, endings or oxygen contents can give very different values."], "caution": "Some of these results are doubtful; see the notes after them.", "substrate": {"formula": "CoCr2O4", "space_group": "Fd-3m", "lattice_lengths_A": [8.302, 8.302, 8.302], "face": "(110)", "cells_in_the_ending": 1, "outer_planes_before_relaxing": "CrO₂, Co₂Cr₂O₄ at 1.6 Å, Cr₂O₄ at 3.1 Å (the cut goes through a plane of Cr₂O₄, and leaves it partly filled, with CrO₂)", "on_the_relaxed_bare_face": "each element's outermost atom lies at a depth of 0.0 Å for O, 0.2 Å for Cr and 1.4 Å for Co", "hse06_gap_eV": 3.85, "r2scan_rvv10_gap_without_spin_orbit_coupling_eV": 1.65, "spin_orbit_coupling_included": false, "bare_ionisation_energy_eV": 6.66, "bare_electron_affinity_eV": 2.81}, "film": {"formula": "CaZrO3", "space_group": "Pnma", "lattice_lengths_A": [5.766, 7.999, 5.572], "face": "(001)", "cells_in_the_ending": 1, "outer_planes_before_relaxing": "O₂, O at 0.5 Å, Ca₂Zr₂ at 1.1 Å, O at 1.7 Å", "on_the_relaxed_bare_face": "each element's outermost atom lies at a depth of 0.0 Å for O, 0.6 Å for Ca and 0.9 Å for Zr", "note": "The lattice lengths are the unstrained crystal's, and the bare levels the strained film's.", "hse06_gap_eV": 5.63, "r2scan_rvv10_gap_without_spin_orbit_coupling_eV": 4.57, "spin_orbit_coupling_included": true, "bare_ionisation_energy_eV": 6.94, "bare_electron_affinity_eV": 1.31}, "fit": "1 cell of CaZrO₃(001) on 1 of CoCr₂O₄(110), with [100] along [1-10], in 48.7 Å² and 168 atoms; the film is strained by +3.8% and +1.8% in the plane and −2.1% along its normal", "values": {"valence_offset_eV": -1.72, "conduction_offset_eV": 0.06, "work_of_separation_J_per_m2": 2.78, "shortest_distance_across_A": 1.92, "interface_dipole_eV": -1.44, "alignment": "between types I and II, as the two conduction edges are nearly level"}, "standard_errors": {}, "definitions": {"valence_offset_eV": "The film's valence edge less the substrate's.", "conduction_offset_eV": "The film's conduction edge less the substrate's.", "work_of_separation_J_per_m2": "The energy to part the interface into two relaxed slabs, with the film still strained.", "shortest_distance_across_A": "The shortest distance between an atom of the substrate and one of the film.", "interface_dipole_eV": "How far joining raises the film's levels against the substrate's, from where a common vacuum level puts them."}, "search": ["the learned potential PET-MAD, with D3's dispersion, relaxed 32 placings, and has a work of separation of 2.56 J/m² for this one", "CoCr₂O₄ ends, before relaxing and in one cell of its face, in CrO₂, Co₂Cr₂O₄ at 1.6 Å, Cr₂O₄ at 3.1 Å (the cut goes through a plane of Cr₂O₄, and leaves it partly filled, with CrO₂)", "CaZrO₃ ends, before relaxing and in one cell of its face, in O₂, O at 0.5 Å, Ca₂Zr₂ at 1.1 Å, O at 1.7 Å", "the potential has no spin, and was given Zn in place of Co and Ga in place of Cr"], "other_endings": [], "bonding": "shortest distance across 1.92 Å (O–Cr, the film's atom first); contacts within 1.17 times their covalent radii and 0.7 Å of both atoms' shortest: O–Cr 6.2 per nm² at 1.92–2.16 Å, O–Co 2.1 per nm² at 1.96 Å, Zr–O 4.1 per nm² at 2.08–2.10 Å, Ca–O 4.1 per nm² at 2.22–2.62 Å", "magnetism": ["bulk CoCr₂O₄ is ferrimagnetic, with 2.6 µB on Co (opposed) and 2.8 µB on Cr and 3.0 µB for each formula unit, which came lowest from 7 collinear starts in VASP's r²SCAN before it was relaxed, by 5 meV for each magnetic atom; longer and non-collinear orders weren't tried, and the real crystal's may differ", "in our DFT code's spheres, which differ from VASP's, its magnetic atoms nearest the interface have 2.3 µB on Cr, against 2.1 µB on Cr at the bare face; inside the slab they have 2.4 µB on Cr and 2.4 µB on Co", "with spins started as in the bulk, the joined cell has 42.0 µB, and its parts 42.0"], "moments_of_the_structures_atoms_bohr_magnetons": [-0.11, 2.1, 0.07, -2.37, -2.25, 2.28, 2.28, -0.05, -0.04, -0.05, -0.04, -0.06, -0.01, 2.33, 2.37, -0.01, -0.05, -2.36, -2.37, 2.38, 2.38, -0.04, -0.03, -0.04, -0.03, -0.03, -0.03, 2.41, 2.4, -0.03, -0.03, -2.38, -2.38, 2.41, 2.41, -0.03, -0.03, -0.03, -0.03, -0.03, -0.03, 2.41, 2.41, -0.03, -0.03, -2.38, -2.38, 2.42, 2.42, -0.03, -0.03, -0.03, -0.03, -0.03, -0.03, 2.41, 2.41, -0.03, -0.03, -2.38, -2.38, 2.41, 2.41, -0.03, -0.03, -0.03, -0.03, -0.03, -0.03, 2.4, 2.4, -0.04, -0.03, -2.38, -2.38, 2.4, 2.4, -0.04, -0.03, -0.04, -0.03, -0.04, -0.03, 2.38, 2.38, -0.02, -0.05, -2.34, -2.41, 2.36, 2.37, -0.02, -0.03, -0.05, -0.04, 0.03, 2.28, -0.04, -0.0, 0.0, 0.0, 0.0, -0.0, -0.0, 0.0, 0.0, -0.0, 0.0, -0.0, 0.0, -0.0, 0.0, 0.0, -0.0, -0.0, 0.0, 0.0, -0.0, -0.0, 0.0, -0.0, 0.0, -0.0, 0.0, 0.0, 0.0, 0.0, -0.0, -0.0, 0.0, 0.0, -0.0, -0.0, 0.0, 0.0, 0.0, 0.0, 0.0, 0.0, -0.0, -0.0, -0.0, 0.0, 0.0, 0.0, -0.0, 0.0, -0.0, 0.0, 0.0, -0.0, 0.0, 0.0, 0.0, 0.0, 0.0, 0.0, 0.0, 0.0, -0.0, 0.0, 0.0, -0.0, 0.0, 0.0, 0.03, 0.02, -0.06], "structure": {"cell_A": [[5.871, 0.0, 0.0], [0.0, 8.302, 0.0], [0.0, 0.0, 53.76]], "symbols": "O Cr O Co Co Cr Cr O O O O O O Cr Cr O O Co Co Cr Cr O O O O O O Cr Cr O O Co Co Cr Cr O O O O O O Cr Cr O O Co Co Cr Cr O O O O O O Cr Cr O O Co Co Cr Cr O O O O O O Cr Cr O O Co Co Cr Cr O O O O O O Cr Cr O O Co Co Cr Cr O O O O O Cr O O O O Ca Zr Zr Ca O O O O O O Ca Zr Zr Ca O O O O O O Ca Zr Zr Ca O O O O O O Ca Zr Zr Ca O O O O O O Ca Zr Zr Ca O O O O O O Ca Zr Zr Ca O O O O O O Ca Zr Zr Ca O O O", "substrate_atoms": 98, "positions_from_the_learned_potential_A": [[2.95, 0.71, 7.12], [2.94, 7.32, 7.54], [2.94, 5.43, 7.5], [2.94, 2.01, 8.52], [5.87, 8.1, 9.13], [1.6, 5.07, 8.9], [4.27, 5.06, 8.91], [4.33, 7.07, 8.88], [4.45, 3.24, 8.83], [1.55, 7.08, 8.87], [1.42, 3.24, 8.83], [2.93, 5.31, 10.28], [0.0, 5.11, 10.02], [0.0, 3.06, 10.09], [2.93, 7.27, 10.36], [2.94, 0.91, 10.39], [0.0, 1.13, 10.41], [5.87, 6.18, 11.73], [2.94, 4.06, 11.8], [4.39, 1.07, 11.75], [1.48, 1.07, 11.75], [1.31, 3.02, 11.73], [1.57, 7.36, 11.77], [4.56, 3.02, 11.73], [4.3, 7.36, 11.77], [0.0, 1.13, 13.08], [2.94, 0.95, 13.08], [2.94, 7.26, 13.21], [0.0, 3.11, 13.21], [0.0, 5.1, 13.34], [2.94, 5.28, 13.34], [2.94, 2.08, 14.68], [0.0, 0.0, 14.68], [1.47, 5.19, 14.68], [4.4, 5.19, 14.68], [4.27, 7.17, 14.68], [4.53, 3.2, 14.68], [1.6, 7.17, 14.68], [1.34, 3.2, 14.68], [2.94, 5.28, 16.02], [0.0, 5.1, 16.02], [0.0, 3.11, 16.15], [2.94, 7.26, 16.15], [2.94, 0.95, 16.28], [0.0, 1.13, 16.28], [0.0, 6.23, 17.62], [2.94, 4.15, 17.62], [4.4, 1.04, 17.62], [1.47, 1.04, 17.62], [1.34, 3.02, 17.62], [1.6, 7.36, 17.62], [4.53, 3.02, 17.62], [4.27, 7.36, 17.62], [0.0, 1.13, 18.96], [2.94, 0.95, 18.96], [2.94, 7.26, 19.08], [0.0, 3.11, 19.08], [0.0, 5.1, 19.21], [2.94, 5.28, 19.21], [2.94, 2.08, 20.55], [0.0, 0.0, 20.55], [1.47, 5.19, 20.55], [4.4, 5.19, 20.55], [4.27, 7.17, 20.55], [4.53, 3.2, 20.55], [1.6, 7.17, 20.55], [1.34, 3.2, 20.55], [2.94, 5.28, 21.89], [0.0, 5.1, 21.89], [0.0, 3.11, 22.02], [2.94, 7.26, 22.02], [2.94, 0.95, 22.15], [0.0, 1.13, 22.15], [5.87, 6.21, 23.5], [2.94, 4.12, 23.47], [4.41, 1.04, 23.49], [1.46, 1.04, 23.47], [1.33, 3.01, 23.51], [1.58, 7.36, 23.45], [4.55, 3.02, 23.51], [4.27, 7.35, 23.49], [5.86, 1.12, 24.86], [2.93, 0.91, 24.8], [2.9, 7.23, 24.86], [0.02, 3.09, 25.03], [0.01, 5.12, 25.16], [2.91, 5.3, 25.06], [2.9, 2.16, 26.31], [0.04, 0.13, 26.55], [1.44, 5.13, 26.5], [4.37, 5.18, 26.32], [4.37, 7.15, 26.48], [4.49, 3.27, 26.39], [1.58, 7.17, 26.33], [1.31, 3.21, 26.46], [3.06, 5.27, 27.72], [2.89, 7.47, 27.61], [3.23, 1.01, 27.87], [3.97, 5.34, 46.64], [3.97, 0.82, 46.64], [2.23, 3.08, 46.13], [5.14, 7.24, 45.95], [2.25, 1.02, 45.76], [2.25, 5.14, 45.76], [4.8, 3.08, 46.05], [1.68, 7.24, 45.68], [0.23, 4.72, 44.84], [0.23, 1.45, 44.83], [3.05, 4.89, 43.98], [3.05, 1.28, 43.98], [4.73, 7.23, 43.7], [1.68, 3.08, 43.24], [5.01, 1.0, 43.15], [5.02, 5.17, 43.15], [2.41, 7.23, 42.97], [5.2, 3.08, 42.59], [0.83, 5.66, 42.04], [0.83, 0.51, 42.04], [3.8, 5.63, 41.46], [3.8, 0.54, 41.46], [2.27, 3.08, 40.95], [5.31, 7.23, 40.49], [2.04, 1.01, 40.4], [2.04, 5.16, 40.4], [4.65, 3.08, 40.3], [1.81, 7.23, 39.84], [0.28, 4.69, 39.33], [0.28, 1.48, 39.33], [3.22, 4.69, 38.73], [3.22, 1.48, 38.73], [4.75, 7.23, 38.22], [1.71, 3.08, 37.76], [4.98, 1.01, 37.67], [4.98, 5.16, 37.67], [2.37, 7.23, 37.57], [5.21, 3.08, 37.11], [0.87, 5.63, 36.61], [0.87, 0.54, 36.6], [3.8, 5.63, 36.0], [3.8, 0.54, 36.0], [2.27, 3.08, 35.49], [5.31, 7.23, 35.03], [2.04, 1.01, 34.94], [2.04, 5.16, 34.94], [4.65, 3.08, 34.84], [1.81, 7.23, 34.39], [0.28, 4.69, 33.88], [0.28, 1.48, 33.88], [3.19, 4.68, 33.27], [3.2, 1.51, 33.3], [4.73, 7.22, 32.78], [1.64, 3.07, 32.39], [4.95, 1.04, 32.2], [4.94, 5.12, 32.2], [2.39, 7.24, 32.09], [5.21, 3.08, 31.74], [0.83, 5.65, 31.12], [0.84, 0.53, 31.18], [3.79, 5.6, 30.56], [3.75, 0.52, 30.63], [1.88, 3.1, 29.93], [5.46, 7.24, 29.63], [2.05, 1.09, 29.58], [2.06, 5.12, 29.56], [5.48, 2.97, 28.39], [2.03, 7.24, 29.24], [0.37, 5.19, 28.17], [0.36, 0.86, 28.35]], "relaxed_positions_A": [[2.95, 0.71, 7.12], [2.94, 7.32, 7.54], [2.94, 5.43, 7.5], [2.94, 2.01, 8.52], [5.87, 8.1, 9.13], [1.6, 5.07, 8.9], [4.27, 5.06, 8.91], [4.33, 7.07, 8.88], [4.45, 3.24, 8.83], [1.55, 7.08, 8.87], [1.42, 3.24, 8.83], [2.93, 5.31, 10.28], [0.0, 5.11, 10.02], [0.0, 3.06, 10.09], [2.93, 7.27, 10.36], [2.94, 0.91, 10.39], [0.0, 1.13, 10.41], [5.87, 6.18, 11.73], [2.94, 4.06, 11.8], [4.39, 1.07, 11.75], [1.48, 1.07, 11.75], [1.31, 3.02, 11.73], [1.57, 7.36, 11.77], [4.56, 3.02, 11.73], [4.3, 7.36, 11.77], [0.0, 1.13, 13.08], [2.94, 0.95, 13.08], [2.94, 7.26, 13.21], [0.0, 3.11, 13.21], [0.0, 5.1, 13.34], [2.94, 5.28, 13.34], [2.94, 2.08, 14.68], [0.0, 0.0, 14.68], [1.47, 5.19, 14.68], [4.4, 5.19, 14.68], [4.27, 7.17, 14.68], [4.53, 3.2, 14.68], [1.6, 7.17, 14.68], [1.34, 3.2, 14.68], [2.94, 5.28, 16.02], [0.0, 5.1, 16.02], [0.0, 3.11, 16.15], [2.94, 7.26, 16.15], [2.94, 0.95, 16.28], [0.0, 1.13, 16.28], [0.0, 6.23, 17.62], [2.94, 4.15, 17.62], [4.4, 1.04, 17.62], [1.47, 1.04, 17.62], [1.34, 3.02, 17.62], [1.6, 7.36, 17.62], [4.53, 3.02, 17.62], [4.27, 7.36, 17.62], [0.0, 1.13, 18.96], [2.94, 0.95, 18.96], [2.94, 7.26, 19.08], [0.0, 3.11, 19.08], [0.0, 5.1, 19.21], [2.94, 5.28, 19.21], [2.94, 2.08, 20.55], [0.0, 0.0, 20.55], [1.47, 5.19, 20.55], [4.4, 5.19, 20.55], [4.27, 7.17, 20.55], [4.53, 3.2, 20.55], [1.6, 7.17, 20.55], [1.34, 3.2, 20.55], [2.94, 5.28, 21.89], [0.0, 5.1, 21.89], [0.0, 3.11, 22.02], [2.94, 7.26, 22.02], [2.94, 0.95, 22.15], [0.0, 1.13, 22.15], [5.88, 6.22, 23.49], [2.94, 4.14, 23.49], [4.41, 1.04, 23.48], [1.47, 1.04, 23.48], [1.33, 3.02, 23.5], [1.61, 7.35, 23.47], [4.54, 3.02, 23.49], [4.29, 7.36, 23.46], [5.87, 1.13, 24.84], [2.94, 0.93, 24.78], [2.96, 7.25, 24.89], [-0.01, 3.11, 25.0], [0.02, 5.1, 25.11], [2.99, 5.29, 25.09], [2.88, 2.15, 26.32], [0.03, 0.09, 26.5], [1.48, 5.15, 26.41], [4.47, 5.22, 26.44], [4.33, 7.21, 26.37], [4.45, 3.28, 26.36], [1.6, 7.17, 26.33], [1.31, 3.22, 26.44], [2.97, 5.35, 27.73], [2.89, 7.4, 27.67], [3.11, 0.97, 27.84], [3.78, 5.33, 46.61], [3.78, 0.82, 46.61], [2.04, 3.08, 46.1], [4.94, 7.23, 45.92], [2.06, 1.02, 45.72], [2.06, 5.14, 45.72], [4.61, 3.08, 46.02], [1.49, 7.23, 45.65], [0.04, 4.71, 44.8], [0.04, 1.45, 44.8], [2.86, 4.88, 43.95], [2.86, 1.27, 43.95], [4.54, 7.23, 43.66], [1.49, 3.08, 43.2], [4.82, 0.99, 43.11], [4.82, 5.16, 43.12], [2.22, 7.23, 42.94], [5.0, 3.08, 42.56], [0.64, 5.65, 42.01], [0.64, 0.5, 42.01], [3.61, 5.62, 41.43], [3.61, 0.53, 41.42], [2.08, 3.08, 40.92], [5.12, 7.23, 40.46], [1.85, 1.0, 40.36], [1.85, 5.15, 40.36], [4.46, 3.08, 40.27], [1.62, 7.23, 39.81], [0.09, 4.68, 39.3], [0.09, 1.47, 39.3], [3.03, 4.68, 38.7], [3.03, 1.47, 38.7], [4.56, 7.23, 38.19], [1.52, 3.08, 37.73], [4.79, 1.0, 37.63], [4.79, 5.15, 37.63], [2.18, 7.23, 37.54], [5.02, 3.08, 37.08], [0.68, 5.62, 36.57], [0.67, 0.53, 36.57], [3.61, 5.62, 35.97], [3.61, 0.53, 35.97], [2.08, 3.08, 35.46], [5.12, 7.23, 35.0], [1.85, 1.0, 34.9], [1.85, 5.15, 34.91], [4.46, 3.08, 34.81], [1.62, 7.23, 34.35], [0.09, 4.68, 33.84], [0.09, 1.47, 33.84], [3.0, 4.67, 33.22], [3.01, 1.49, 33.24], [4.56, 7.21, 32.72], [1.45, 3.06, 32.34], [4.77, 1.05, 32.18], [4.76, 5.11, 32.18], [2.21, 7.24, 32.07], [5.02, 3.08, 31.71], [0.63, 5.62, 31.06], [0.69, 0.57, 31.16], [3.58, 5.59, 30.52], [3.61, 0.48, 30.57], [1.66, 3.11, 29.82], [5.33, 7.29, 29.69], [1.9, 1.07, 29.53], [1.89, 5.14, 29.51], [5.4, 2.96, 28.35], [1.79, 7.24, 29.23], [0.14, 5.2, 27.95], [0.23, 0.84, 28.3]], "largest_force_eV_per_A": 0.077}, "notes_on_the_results": {"warnings": ["Alone, the slab of CoCr₂O₄ has states deep in its gap, as a face that isn't fully reconstructed does. Its bare levels, the dipole and the work may therefore be far from a real surface's, and so may the line-up where the crystals hardly bond.", "In the slab of CaZrO₃, the elements' potentials have shifted from the bulk's by amounts that differ by 0.26 eV, and their mean places its edges.", "The joined cell has rearranged, moving an atom of Ca in CaZrO₃ by 1.4 Å, and another search could end elsewhere."]}, "run_times": ["structure search with the learned potential PET-MAD and D3 (168 atoms): 506 s on 16 vCPUs (AMD EPYC).", "r²SCAN+rVV10 potentials and edges of a bulk crystal in our DFT code, 2 runs (14 to 20 atoms): 6 to 11 s each on 16 vCPUs (AMD EPYC).", "HSE06 band edges of a bulk crystal in our DFT code (14 atoms): 33 s on 16 vCPUs (AMD EPYC).", "HSE06 band edges of a bulk crystal in our DFT code (20 atoms): 22 s on 60 vCPUs (AMD EPYC).", "r²SCAN+rVV10 relaxation of a slab in our DFT code, 4 runs (70 to 168 atoms): 73 to 4,111 s each on 16 vCPUs (AMD EPYC).", "r²SCAN+rVV10 single point of a slab in our DFT code (168 atoms): 1,023 s on 60 vCPUs (Intel Xeon).", "r²SCAN+rVV10 single point of a slab in our DFT code, 2 runs (70 to 98 atoms): 56 to 588 s each on 16 vCPUs (AMD EPYC)."]}